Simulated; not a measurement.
{"title": "Ordered monolayers of R–PO(OH)₂ (R = ethyl) on bare monoclinic ZrO₂(-111)", "method": "Plane-wave PAW DFT in VASP 6.6.1, at 0 K with no vibrations. rev-vdW-DF2 relaxed the structures, and r²SCAN+rVV10, optB88-vdW and BEEF-vdW are single points on those. The three vdW-DFs use VASP's recommended PAW datasets at 500 eV, and r²SCAN+rVV10 harder ones at 600 eV. The single points have real-space projectors, a dipole correction and on a metal a finer mesh of k-points than the relaxations. Smearing is Gaussian, of 0.15 eV on a metal and otherwise 0.03, and energies are extrapolated to none. At each density, rigid molecules with extended chains were packed from random starts, the learned potential PET-MAD-S with D3 relaxed and varied the best of those, and DFT relaxed the lowest few. The free molecule is the lowest of up to four conformers, with its chain extended. A second search on the potential began from the lowest arrangements of the heads and their protons that it had found with ethyl tails.", "known_errors": "This kind of calculation missed our marks against measured monolayers, each of which was compared at its measured density, or else at the one with the lowest energy per molecule. For 33 layers the change of work function was off by 0.5 to 0.6 eV (69 to 87%, by the functional), mostly too negative, which is about as poor as guessing one value. Only 8 of those were measured from a clean face, and there rev-vdW-DF2 was off by 0.4 eV (56%). The tilts of 22 were off by 23° (109%), mostly too large. The thicknesses of 13 were off by 18%, and the densities of 18 by 19%, both mostly too small. The energies are unchecked. A second, harder search of 55 random layers found a packing over 0.1 eV lower for 3 of them, by up to 0.3 eV (16%). It moved their changes of work function, which depend strongly on the packing, by about 0.14 eV (12%) on average, and by up to 1.6 eV. Finer k-points moved 16 layers' energies by at most 0.02 eV (0.3% on average). The layer is a perfect crystal with at most three molecules in its cell, on a flat face. So small a cell can space the heads unevenly, which overstates a layer's crowding. A real layer has disordered chains, domains and pinholes, and may rebuild the face, as thiolates do on Cu, Ag and Au by binding adatoms. The search started from the stated form of the head, with acidic protons free to move, so another form may be lower. No barrier to forming the layer, or to its falling apart, was calculated. The energies leave out the entropy that a gas loses on binding, and any solvent, so they don't by themselves say which density forms. ", "face": {"name": "bare monoclinic ZrO₂(-111)", "made": "The slab was cut from the bulk crystal, with 3 trilayers, of which the lowest is held. Its back is bare and relaxed. It keeps the lattice constants of r²SCAN+rVV10, and was relaxed again in each layer's own cell."}, "molecule": {"formula": "C₂H₇O₃P", "smiles": "OP(=O)(O)CC", "R": "ethyl"}, "equation": "R–PO(OH)₂ → RPO₃H* + H*", "notation": "* marks what is on the face, and a negative energy is downhill from the clean face and the gas. The H* is on one of the face's anions. A tilt is from the face's normal, and the thickness runs from the clean face's highest atom to each molecule's highest, both other than H, and is averaged over the cell's molecules. The change of work function is that of the vacuum level over the face, against that under the slab. It leaves out band bending.", "layers": [{"molecules_per_nm²": 4.51, "area_per_molecule_Å²": 22.2, "molecules_in_the_cell": 2, "k_points": "3×3", "energy_of_the_equation_per_molecule_eV": {"rev-vdW-DF2": -2.74, "r²SCAN+rVV10": -3.01, "optB88-vdW": -2.94, "BEEF-vdW": -2.13}, "energy_per_area_in_rev-vdW-DF2_eV_per_nm²": -12.4, "change_of_work_function_eV": {"rev-vdW-DF2": -1.14, "r²SCAN+rVV10": -1.08, "optB88-vdW": -1.13, "BEEF-vdW": -1.03}, "thickness_Å": 4.8, "each_molecule's_bonds_to_the_face_Å": ["O–Zr 2.16, O–Zr 2.17", "O–Zr 2.22"], "packings_relaxed_with_the_potential": 480, "DFT's_other_packings_above_it_eV_per_molecule": [0.08], "doubts": ["Some of these results are doubtful; see the notes after them."], "notes_on_the_results": {"doubts": ["A proton has passed between the cell's heads, which hold 0 and 2 acidic H, so the equation gives only their average form."]}}, {"molecules_per_nm²": 2.25, "area_per_molecule_Å²": 44.3, "molecules_in_the_cell": 1, "k_points": "3×3", "energy_of_the_equation_per_molecule_eV": {"rev-vdW-DF2": -3.52, "r²SCAN+rVV10": -3.94, "optB88-vdW": -3.69, "BEEF-vdW": -2.89}, "energy_per_area_in_rev-vdW-DF2_eV_per_nm²": -7.9, "change_of_work_function_eV": {"rev-vdW-DF2": -1.21, "r²SCAN+rVV10": -1.15, "optB88-vdW": -1.2, "BEEF-vdW": -1.08}, "thickness_Å": 3.8, "each_molecule's_bonds_to_the_face_Å": ["O–Zr 2.14, O–Zr 2.17, O–Zr 2.25"], "packings_relaxed_with_the_potential": 205, "DFT's_other_packings_above_it_eV_per_molecule": [0.01, 0.12, 0.21], "notes_on_the_results": {"doubts": ["Protons moved as it relaxed. In each cell the molecules have given 2 to the face, where by the equation they give 1. The values are of the relaxed structure."]}}], "between_the_densities": {"molecules_per_nm²_with_the_lowest_energy_per_molecule": {"rev-vdW-DF2": 2.25, "r²SCAN+rVV10": 2.25, "optB88-vdW": 2.25, "BEEF-vdW": 2.25}, "one_density_is_within_0.05_eV_of_the_lowest_in_every_method": true, "energy_of_each_added_molecule_eV": {"from 2.25 to 4.51 per nm²": {"rev-vdW-DF2": -2.0, "r²SCAN+rVV10": -2.1, "optB88-vdW": -2.2, "BEEF-vdW": -1.4}}, "note": "An added molecule's energy is a small difference between two layers, which magnifies their errors several times."}, "structure_of_one_layer": {"molecules_per_nm²": 4.51, "cell_Å": [[6.32, 3.705, 0.0], [-5.65, 3.705, 0.0], [0.0, 0.0, 36.0]], "atoms_Å": ["O -3.97 3.23 1.00 held", "O 5.03 4.15 1.45 held", "O -1.21 4.24 1.54 held", "Zr -2.44 2.35 1.90 held", "O 2.58 4.36 1.93 held", "Zr 3.83 2.60 2.15 held", "Zr 0.66 3.83 2.43 held", "O 1.80 2.03 2.14 held", "Zr 0.59 0.35 2.43 held", "O 0.23 5.85 2.95 held", "O -0.56 2.26 3.15 held", "O -3.38 3.10 3.50 held", "O 3.77 2.96 4.14", "O 1.04 3.91 4.53", "O 0.24 0.30 4.75", "Zr -0.11 5.78 5.09", "O -1.40 4.16 5.25", "Zr -0.27 2.30 5.30", "Zr -3.36 3.55 5.51", "O -2.23 1.72 5.57", "Zr 2.82 3.84 5.79", "O 1.79 1.87 6.05", "O 1.66 5.68 6.33", "O 4.53 2.95 6.67", "O -0.28 2.67 7.37", "O -3.03 3.67 7.73", "O 2.44 3.70 7.93", "Zr 1.43 1.75 8.17", "O 0.20 0.14 8.51", "Zr 1.99 5.72 8.53", "Zr 4.53 3.34 8.74", "O -0.01 5.11 8.68", "Zr -1.25 3.51 9.04", "O -2.31 1.61 9.16", "O -2.49 5.42 9.53", "O 0.49 2.60 9.86", "O -4.53 2.25 10.68", "P -5.56 3.09 11.53", "O -4.97 4.49 11.78", "O -6.93 3.14 10.83", "C -5.72 2.24 13.11", "C -6.49 3.03 14.17", "H -3.30 1.76 11.65", "H -4.70 2.02 13.46", "H -6.18 1.27 12.90", "H -5.94 3.94 14.47", "H -6.63 2.42 15.08", "H -7.48 3.36 13.81", "O -1.65 3.69 11.21", "P -1.76 2.98 12.55", "O -2.63 1.67 12.40", "O -0.40 2.54 13.18", "C -2.50 4.04 13.79", "C -2.56 3.41 15.19", "H 0.08 1.75 12.63", "H -3.50 4.29 13.41", "H -1.93 4.98 13.80", "H -3.10 2.45 15.17", "H -3.08 4.08 15.88", "H -1.55 3.22 15.58", "H -2.50 5.43 10.51", "H 0.51 1.95 10.63"]}, "run_times": ["rev-vdW-DF2 relaxation of a molecule in VASP, with the learned potential PET-MAD-S choosing the steps, 4 runs (13 atoms): 267 to 463 s each on 32 vCPUs (AMD EPYC, Intel Xeon).", "single points of a molecule in VASP, in rev-vdW-DF2, optB88-vdW, BEEF-vdW (13 atoms): 203 s on 32 vCPUs (Intel Xeon).", "single points of a molecule in VASP, in r²SCAN+rVV10 (13 atoms): 279 s on 32 vCPUs (AMD EPYC).", "search over packings with the learned potential PET-MAD-S and D3, 9 runs (62 atoms): 467 to 1,129 s each on 32 vCPUs (AMD EPYC, Intel Xeon).", "rev-vdW-DF2 relaxation in VASP, with the learned potential PET-MAD-S choosing the steps, 2 runs (62 atoms): 379 to 444 s each on 32 vCPUs (AMD EPYC, Intel Xeon).", "rev-vdW-DF2 relaxation in VASP, with the learned potential PET-MAD-S choosing the steps, 7 runs (36 to 49 atoms): 635 to 986 s each on 16 vCPUs (AMD EPYC, Intel Xeon).", "single points in VASP, in rev-vdW-DF2, optB88-vdW, BEEF-vdW (62 atoms): 606 s on 32 vCPUs (AMD EPYC).", "single points in VASP, in r²SCAN+rVV10, 3 runs (36 to 62 atoms): 521 to 1,293 s each on 32 vCPUs (AMD EPYC).", "single points in VASP, in rev-vdW-DF2, with spin (62 atoms): 390 s on 32 vCPUs (AMD EPYC).", "single points in VASP, in rev-vdW-DF2, optB88-vdW, BEEF-vdW, 2 runs (36 to 49 atoms): 695 to 850 s each on 16 vCPUs (AMD EPYC, Intel Xeon).", "search over packings with the learned potential PET-MAD-S and D3, 9 runs (49 atoms): 247 to 446 s each on 16 vCPUs (AMD EPYC, Intel Xeon).", "single points in VASP, in rev-vdW-DF2, with spin (49 atoms): 1,313 s on 16 vCPUs (Intel Xeon)."]}